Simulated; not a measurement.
{"series": "The ideal strength of zinc-blende crystals in tension along [2 2 1]", "what_changes": "the crystal", "about": "These values are gathered from the members' own records, and the series may have further members that aren't given here. A pair of members is compared in the methods that have both. The methods disagree on it if two put it in opposite orders, each by more than any stated margin, and it's otherwise too close to tell if one is within that margin. Signs are counted likewise. A percentage is null where the mean size is within the margin. Agreement between methods doesn't show that they're right.", "quantities": [{"quantity": "the peak stress, in GPa", "methods_and_checks": ["The ideal strength is the first peak of the true stress against the engineering strain, along a path that keeps the cell's periodicity and the symmetry that the load leaves. It is an upper bound for a crystal with no defects, and real ones usually fail far below it. Each functional followed its own path in VASP 6.6.1 (a patched build), but any value of HSE06's is an estimate from a single point. On the cases calculated so far, the main method missed its check against published measurements, most of them taken from abstracts or at second hand: the limit in tension should be at least the strength of the best whiskers, nanowires and sheets, and was 2.4 times that at the median of 31 axes. But it was over 10% below in 5, mostly fcc metals along [1 1 0], whose measurements are themselves doubtful. Over all, the order was right in 84% of the pairs whose measurements differ by over 30%."], "members": [{"member": "zinc-blende BAs", "r2SCAN": 29.0, "PBEsol": 30.1, "RPBE": 25.6, "HSE06": 31.4}, {"member": "zinc-blende AlAs", "r2SCAN": 15.2, "PBEsol": 14.2, "RPBE": 12.4, "HSE06": 15.2}, {"member": "zinc-blende SiC", "r2SCAN": 49.4, "PBEsol": 49.2, "RPBE": 44.3, "HSE06": 52.4}, {"member": "zinc-blende GaAs", "r2SCAN": 13.1, "PBEsol": 12.7, "RPBE": 9.74, "HSE06": 13.3}, {"member": "zinc-blende GaSb", "note": "HSE06's estimate is rough, since on its coarser k-mesh the same estimate of r²SCAN's own stress is 7% off.", "r2SCAN": 9.79, "PBEsol": 8.93, "RPBE": 7.28, "HSE06": 9.91}, {"member": "zinc-blende CdTe", "r2SCAN": 5.7, "PBEsol": 5.83, "RPBE": 4.09, "HSE06": 6.46}, {"member": "zinc-blende InP", "r2SCAN": 12.2, "PBEsol": 11.8, "RPBE": 9.34, "HSE06": 12.7}, {"member": "zinc-blende InAs", "r2SCAN": 10.1, "PBEsol": 9.28, "RPBE": 7.4, "HSE06": 10.9}], "agreement": {"margin": 0.2, "all methods": {"on_each_member's_sign": {"agree": 8, "disagree": 0}, "on_each_pair's_order": {"agree": 27, "disagree": 0, "too_close_to_tell": 1}}, "PBEsol against r2SCAN": {"on_each_member's_sign": {"agree": 8, "disagree": 0}, "on_each_pair's_order": {"agree": 28, "disagree": 0}, "mean_difference": -0.306, "mean_absolute_difference_as_percent_of_the_mean_size": 3.4, "mean_absolute_difference_in_changes_between_members_as_percent_of_their_mean_size": 5.1}, "RPBE against r2SCAN": {"on_each_member's_sign": {"agree": 8, "disagree": 0}, "on_each_pair's_order": {"agree": 27, "disagree": 0, "too_close_to_tell": 1}, "mean_difference": -3.04, "mean_absolute_difference_as_percent_of_the_mean_size": 16.8, "mean_absolute_difference_in_changes_between_members_as_percent_of_their_mean_size": 7.4}, "HSE06 against r2SCAN": {"on_each_member's_sign": {"agree": 8, "disagree": 0}, "on_each_pair's_order": {"agree": 28, "disagree": 0}, "mean_difference": 0.973, "mean_absolute_difference_as_percent_of_the_mean_size": 5.4, "mean_absolute_difference_in_changes_between_members_as_percent_of_their_mean_size": 8.2}}}, {"quantity": "the strain at the peak, in per cent", "methods_and_checks": ["The ideal strength is the first peak of the true stress against the engineering strain, along a path that keeps the cell's periodicity and the symmetry that the load leaves. It is an upper bound for a crystal with no defects, and real ones usually fail far below it. Each functional followed its own path in VASP 6.6.1 (a patched build), but any value of HSE06's is an estimate from a single point. On the cases calculated so far, the main method missed its check against published measurements, most of them taken from abstracts or at second hand: the limit in tension should be at least the strength of the best whiskers, nanowires and sheets, and was 2.4 times that at the median of 31 axes. But it was over 10% below in 5, mostly fcc metals along [1 1 0], whose measurements are themselves doubtful. Over all, the order was right in 84% of the pairs whose measurements differ by over 30%."], "members": [{"member": "zinc-blende BAs", "r2SCAN": 15.0, "PBEsol": 17.5, "RPBE": 15.0}, {"member": "zinc-blende AlAs", "r2SCAN": 20.0, "PBEsol": 20.0, "RPBE": 19.0}, {"member": "zinc-blende SiC", "r2SCAN": 17.5, "PBEsol": 17.5, "RPBE": 16.2}, {"member": "zinc-blende GaAs", "r2SCAN": 17.5, "PBEsol": 20.0, "RPBE": 15.8}, {"member": "zinc-blende GaSb", "note": "HSE06's estimate is rough, since on its coarser k-mesh the same estimate of r²SCAN's own stress is 7% off.", "r2SCAN": 20.0, "PBEsol": 17.5, "RPBE": 17.5}, {"member": "zinc-blende CdTe", "r2SCAN": 20.0, "PBEsol": 20.0, "RPBE": 15.0}, {"member": "zinc-blende InP", "r2SCAN": 20.0, "PBEsol": 20.0, "RPBE": 17.5}, {"member": "zinc-blende InAs", "r2SCAN": 20.0, "PBEsol": 18.8, "RPBE": 17.5}], "agreement": {"margin": 2.0, "all methods": {"on_each_member's_sign": {"agree": 8, "disagree": 0}, "on_each_pair's_order": {"agree": 3, "disagree": 2, "too_close_to_tell": 23}}, "PBEsol against r2SCAN": {"on_each_member's_sign": {"agree": 8, "disagree": 0}, "on_each_pair's_order": {"agree": 7, "disagree": 1, "too_close_to_tell": 20}, "mean_difference": 0.163, "mean_absolute_difference_as_percent_of_the_mean_size": 5.8, "mean_absolute_difference_in_changes_between_members_as_percent_of_their_mean_size": null}, "RPBE against r2SCAN": {"on_each_member's_sign": {"agree": 8, "disagree": 0}, "on_each_pair's_order": {"agree": 6, "disagree": 0, "too_close_to_tell": 22}, "mean_difference": -2.06, "mean_absolute_difference_as_percent_of_the_mean_size": 11.0, "mean_absolute_difference_in_changes_between_members_as_percent_of_their_mean_size": null}}}]}